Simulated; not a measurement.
{"property": "nucleation of a metal on a surface: a small cluster, flat against heaped", "metal": "Mo", "atoms": 5, "substrate": "monolayer MoSe₂", "series": ["Mo clusters on monolayer MoSe₂, by the number of atoms", "Clusters of 5 atoms on monolayer MoSe₂, by the metal", "Clusters of 5 Mo atoms, by the substrate"], "slab": "It's one free-standing layer. Its cell has 48 atoms.", "method": "Plane-wave PAW DFT, with a dipole correction, a 2×2 k-mesh and 0.03 eV of Gaussian smearing, from which the energies are extrapolated to none. r²SCAN+rVV10 (cutoff 450 eV) chose the structures. PBEsol (420 eV) and rev-vdW-DF2 (420 eV) relaxed those again wherever they give a value, with no wider search. Each of these has its own lattice constant. In the DFT code each final energy had a search for lower electronic states with collinear spins, which doesn't try every magnetic order. There is no spin–orbit, zero-point or thermal term, and no vibrations were calculated. The free atom is in each method's lowest state, which needn't be the real atom's.", "search": "The learned potentials PET-MAD-S v1.6.0 and PET-OMat-S v1.0.0 (with D3) and a third one relaxed 470 random, grown and altered starts, and any that split or came within 4.3 Å of its periodic image was dropped. r²SCAN+rVV10 at 450 eV on a 1×1 k-mesh shifted off Γ began to relax 20 of their low structures, and went on with 7, of which 3 had the full settings. A potential also chose some of the relaxations' steps, but every structure here ends on DFT's own forces (at most 0.06 eV/Å, or 0.08 in the other relaxed methods). In PBEsol and rev-vdW-DF2 the lone adatom is a lower one, at another site or spin than the one that is printed, from a separate search for its diffusion in the same cell. The clusters had no such search, so that is left out of the agreement on the binding's sign.", "definitions": "A cluster is heaped if an atom sits on top of others, or stands over 1.2 Å above one and clearly further from the slab, so an upright one counts. Any other is called flat, and can be tilted, puckered or even three-dimensional. Either may be a saddle. One under which a bond of the slab has parted counts apart, as reacted. Reactions, alloying and defects weren't searched for. But for their difference, the energies are of the lower of flat and heaped, and a positive binding is a gain.", "known_errors": "This method missed our own marks against measurements. In r²SCAN+rVV10, dimers' binding on metals had a median error of 47% (0.09 eV; always guessing the measured median gives 34%), too strong in 6 of 14, with the right sign in 10 of 11 changes over 0.1 eV. Lone atoms' binding, nearly all on metals, had a median error of 26% (0.53 eV; always guessing the measured median gives 15%), too strong in 21 of 26, with the right sign in 48 of 62 changes over 0.1 eV. Whether the flat cluster of six is the lower gave the observed wetting in 50 of 59 pairs, and wrongly said 'wets' in 9 and 'does not wet' in 0, while guessing that metals alone are wetted gets 50. No nitride, silica or passivated face was among these. A search of twice the effort from another seed, on 25 random pairs of this sort, ended over 0.1 eV lower for 8 of 129 structures and as much higher for 1 (by at most 1.2 eV, or 11% of that one's binding against free atoms). It found 6 forms that the first hadn't, and missed 3. With a denser mesh (and a metal one layer thicker) or a wider sheet, the binding per atom of 12 clusters of four against free atoms moved by at most 0.09 eV (2%). Heaped less flat moved by at most 0.11 eV (10% of its mean size), but for one case whose new search missed the lowest heap, by 2.0 eV.", "doubts": ["Some of these results are doubtful; see the notes after them."], "note": "Its flat form's atoms differ in height by 1.4 Å, so that form isn't a level layer.", "energies_eV": {"heaped less flat, for the whole cluster (positive if flat is lower)": {"r²SCAN+rVV10": -1.65, "PBEsol": -1.64, "rev-vdW-DF2": -1.53}, "binding per atom, against lone adatoms": {"r²SCAN+rVV10": 2.05, "PBEsol": 2.74, "rev-vdW-DF2": 2.71}, "binding of the last atom, against a lone adatom": {"r²SCAN+rVV10": 3.19, "PBEsol": 3.69, "rev-vdW-DF2": 3.7}, "energy per atom over the bulk metal": {"r²SCAN+rVV10": 2.97, "PBEsol": 2.93, "rev-vdW-DF2": 2.83}, "binding per atom, against free atoms": {"r²SCAN+rVV10": 3.01, "PBEsol": 4.19, "rev-vdW-DF2": 3.93}, "binding against two clusters, of 3 and 2 atoms": {"r²SCAN+rVV10": 4.15, "PBEsol": 4.47, "rev-vdW-DF2": 4.13}}, "agreement_on_the_sign": {"heaped less flat, for the whole cluster (positive if flat is lower)": "all 3 methods agree"}, "structures_in_r²SCAN+rVV10": {"surface_cell_ang": [[13.22, 0.0], [6.61, 11.44]], "flat": {"shape": "three-dimensional", "raised_atoms": 0, "distances_between_neighbours_ang": [2.07, 2.09, 2.42, 2.57, 2.6, 2.76, 2.81], "each_atom's_nearest_in_the_slab_ang": ["Se 2.74", "Se 2.43, Se 2.48, Se 2.62", "Se 2.90", "Se 2.64, Se 2.75", "Se 2.68"], "heights_over_the_clean_slab's_highest_atom_but_H_ang": [2.47, 1.51, 2.92, 2.17, 2.67], "largest_move_of_a_slab_atom_but_H_ang": 0.26, "bader_charge_e": 1.33, "atoms'_Hirshfeld_moments_muB": [1.4, -0.1, -1.5, 0.4, -0.1], "moment_of_the_cell_muB": 0.0, "highest_filled_and_lowest_empty_level_on_the_mesh_from_the_vacuum_eV": [-4.2, -3.6], "binding_within_the_cluster_lifted_off_and_frozen_eV": 9.22, "binding_of_that_frozen_cluster_to_the_slab_eV": 4.2, "distance_to_its_periodic_image_ang": 9.1, "atoms_from_its_middle_ang": ["Mo -2.42 -0.10 0.12", "Mo -0.24 0.87 -0.84", "Mo -0.89 -1.41 0.57", "Mo 1.73 -0.70 -0.17", "Mo 1.83 1.33 0.32"], "nearest_slab_atoms_ang": ["Se -0.08 -1.13 -2.20", "Se -1.85 2.04 -2.33", "Se 1.64 2.03 -2.26", "Se 3.23 -0.92 -2.33", "Se -3.40 -0.91 -2.31", "Mo -0.12 1.02 -3.93"]}, "heaped": {"shape": "three-dimensional", "raised_atoms": 1, "distances_between_neighbours_ang": [2.27, 2.28, 2.34, 2.36, 2.38, 2.58, 2.59, 2.81, 2.89], "each_atom's_nearest_in_the_slab_ang": ["Se 2.63", "Se 2.49, Se 2.50, Se 2.55", "Se 4.26", "Se 2.75", "Se 2.74"], "heights_over_the_clean_slab's_highest_atom_but_H_ang": [2.44, 1.55, 3.91, 2.81, 2.79], "largest_move_of_a_slab_atom_but_H_ang": 0.19, "bader_charge_e": 1.15, "atoms'_Hirshfeld_moments_muB": [-0.3, 0.4, -0.2, 0.9, 1.0], "moment_of_the_cell_muB": 2.0, "highest_filled_and_lowest_empty_level_on_the_mesh_from_the_vacuum_eV": [-3.87, -3.46], "binding_within_the_cluster_lifted_off_and_frozen_eV": 10.65, "binding_of_that_frozen_cluster_to_the_slab_eV": 4.42, "distance_to_its_periodic_image_ang": 9.6, "atoms_from_its_middle_ang": ["Mo -1.37 -0.78 -0.26", "Mo 1.02 0.58 -1.15", "Mo 0.72 0.42 1.21", "Mo -1.07 1.45 0.11", "Mo 0.70 -1.66 0.09"], "nearest_slab_atoms_ang": ["Se -0.69 1.67 -2.61", "Se 1.10 -1.44 -2.61", "Se 2.78 1.60 -2.69", "Se -2.19 -1.27 -2.71", "Mo 1.07 0.61 -4.36"]}}, "lone_adatom": {"binding_against_the_free_atom_eV": {"r²SCAN+rVV10": 0.97, "PBEsol": 1.45, "rev-vdW-DF2": 1.22}, "in_r²SCAN+rVV10": {"each_atom's_nearest_in_the_slab_ang": ["Se 2.71, Se 2.71, Se 2.71"], "heights_over_the_clean_slab's_highest_atom_but_H_ang": [1.91], "largest_move_of_a_slab_atom_but_H_ang": 0.06, "bader_charge_e": 0.48, "atoms'_Hirshfeld_moments_muB": [4.7], "moment_of_the_cell_muB": 6.0, "highest_filled_and_lowest_empty_level_on_the_mesh_from_the_vacuum_eV": [-4.32, -3.79]}}, "free_atom's_unpaired_electrons": {"r²SCAN+rVV10": 6.0, "PBEsol": 6.0, "rev-vdW-DF2": 6.0, "HSE06+D3(BJ)": 6.0}, "bulk_metal_cohesive_energy_eV": {"r²SCAN+rVV10": 5.99, "PBEsol": 7.12, "rev-vdW-DF2": 6.76}, "clean_slab_in_r²SCAN+rVV10": {"band_edges_from_the_vacuum_on_a_3x3_mesh_through_Gamma_eV": [-5.58, -4.01]}, "other_runs": "Those of the lone adatom, the clean slab and the other references are in this pair's record of two atoms, and each smaller cluster's in its own.", "notes_on_the_results": {"doubts": ["With 2, 3 and 4 Mo a reacted structure lies lower in r²SCAN+rVV10, so the intact ones that the energies use are only metastable.", "The program questioned the state or energy of the heaped cluster of 4 in HSE06+D3(BJ) (dispersion_reference_change)."]}, "run_times": ["relaxations with a learned potential, and not DFT, 5 runs (53 atoms): 2 to 13 s each on one shared H100.", "search for a cluster's structures on the learned potential PET-MAD-S v1.6.0 (53 atoms): 276 s on 8 vCPUs (AMD EPYC).", "search for a cluster's structures on the learned potential PET-OMat-S v1.0.0 (53 atoms): 308 s on 8 vCPUs (AMD EPYC).", "r²SCAN+rVV10 points of a first look at a cluster, in the DFT code, 13 runs (53 atoms): 275 to 924 s each on 8 vCPUs (AMD EPYC, AMD EPYC 9755, Intel Xeon).", "r²SCAN+rVV10 points of a first look at a cluster (first steps chosen on PET-MAD-S v1.6.0, corrected to them), in the DFT code, 3 runs (53 atoms): 334 to 1,878 s each on 8 vCPUs (AMD EPYC, AMD EPYC 9755, Intel Xeon).", "r²SCAN+rVV10 points of a first look at a cluster (first steps chosen on PET-OMat-S v1.0.0, corrected to them), in the DFT code, 4 runs (53 atoms): 327 to 746 s each on 8 vCPUs (AMD EPYC, AMD EPYC 9755, Intel Xeon).", "r²SCAN+rVV10 points that relax a cluster, in the DFT code, 4 runs (53 atoms): 246 to 1,629 s each on 8 vCPUs (AMD EPYC 9755).", "r²SCAN+rVV10 points that relax a cluster (first steps chosen on PET-MAD-S v1.6.0, corrected to them), in the DFT code, 2 runs (53 atoms): 218 to 656 s each on 8 vCPUs (AMD EPYC 9755).", "r²SCAN+rVV10 points that relax a cluster (first steps chosen on PET-OMat-S v1.0.0, corrected to them), in the DFT code (53 atoms): 1,137 s on 8 vCPUs (AMD EPYC 9755).", "r²SCAN+rVV10 points that relax a cluster, with the search for lower states (first steps chosen on PET-MAD-S v1.6.0, corrected to them), in the DFT code (53 atoms): 2,262 s on 16 vCPUs (Intel Xeon).", "r²SCAN+rVV10 points that relax a cluster, with the search for lower states, in the DFT code, 2 runs (53 atoms): 514 to 549 s each on 16 vCPUs (AMD EPYC, Intel Xeon).", "PBEsol points that relax a cluster, with the search for lower states (first steps chosen on PET-MAD-S v1.6.0, corrected to them), in the DFT code (53 atoms): 685 s on 16 vCPUs (Intel Xeon).", "rev-vdW-DF2 points that relax a cluster, with the search for lower states (first steps chosen on PET-MAD-S v1.6.0, corrected to them), in the DFT code (53 atoms): 409 s on 16 vCPUs (AMD EPYC).", "r²SCAN+rVV10 single points of a cluster lifted off its slab, with the search for lower states, in the DFT code, 2 runs (5 atoms): 359 to 746 s each on 8 vCPUs (Intel Xeon).", "PBEsol points that relax a cluster, with the search for lower states, in the DFT code (53 atoms): 277 s on 16 vCPUs (AMD EPYC).", "rev-vdW-DF2 points that relax a cluster, with the search for lower states, in the DFT code (53 atoms): 313 s on 16 vCPUs (AMD EPYC)."]}